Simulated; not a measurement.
{"formula": "RaYCuSe3", "space_group": "Cmcm", "property": "Bader charges", "method": {"name": "r²SCAN+rVV10, with Bader's analysis of the density", "program": "our DFT code", "known_error": "In our tests on over 100 crystals, our DFT code's and VASP's mean charges of an element differed by 0.01 e in the median, and by about 0.3 e at most, in perchlorates, where our DFT code's match a calculation with all the electrons."}, "notes": ["A Bader charge is not an oxidation state: in a salt it's usually smaller, and in an alloy it also counts how the atoms share the space.", "Our own script averages the atoms' charges, and gives any maximum of the density on a bond between two like atoms of a non-metal or metalloid to those atoms.", "The values leave out spin–orbit coupling.", "The remaining notes are on the crystal's structure and ground state.", "Nearly all the compounds of Ra from which the hull is built are copies of like elements' compounds, so a missing competing phase is likelier than usual.", "r²SCAN+rVV10 puts Cu's and Ag's filled d levels too high, so such a compound's gap is typically 0.6 to 1.1 eV too narrow, and can close."], "structure": {"cell": {"a": 4.181, "b": 14.224, "c": 10.633}, "sites": [["Ra", "4c", 0, 0.2555, 0.25], ["Y", "4a", 0, 0, 0], ["Cu", "4c", 0, 0.5346, 0.25], ["Se", "4c", 0, 0.9369, 0.25], ["Se", "8f", 0, 0.3679, 0.5594]], "relaxed_in": "r²SCAN+rVV10", "starting_structure": "a guess, made by putting other elements into another crystal's structure, with its cell estimated from like compounds, by learned potentials and a fit to DFT's volumes"}, "values": {"mean_charges_e": {"Ra": 1.49, "Y": 1.95, "Cu": 0.3, "Se": -1.25}, "mean_basin_volumes_Å3": {"Ra": 30.1, "Y": 14.9, "Cu": 14.7, "Se": 32.8}}, "ground_state": {"method": "r²SCAN+rVV10", "program": "our DFT code", "energy_above_hull_meV_per_atom": 0, "magnetic_order": "none"}, "run_times": {"this_property": ["Our DFT code, r²SCAN+rVV10 single point with Bader charges (12 atoms, 144 k-points): 87 s on 4 vCPUs (Intel Xeon)."]}}